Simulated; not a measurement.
{"property": "how strain changes a point defect's energies", "host": "monoclinic ZrO2", "formula": "ZrO2", "defect": "La on a site of Zr paired with N on a site of O", "symbol": "La_Zr–N_O", "method": "Plane-wave PAW DFT, in a supercell of 144 sites with one k-point away from Γ, Gaussian smearing of 0.01 eV and no symmetry, at 0 K and without vibrations, dispersion or spin–orbit coupling. Each charge starts from its own lowest site, structure and spin, which a search of many sites, rebonded shapes and random moves had found in r²SCAN and HSE06, without strain and with an older build. HSE06 relaxed the atoms to 0.005 eV/Å without strain, and to 0.01 at each strain of the series. DD-r²SCAN and r²SCAN each moved the atoms again, without strain. Each method has its own lattice and elastic constants, and its cutoff's middle is 510 eV in HSE06, 570 eV in DD-r²SCAN and 570 eV in r²SCAN. DD-r²SCAN is a dielectric-dependent global hybrid on r²SCAN, whose 20.6% of exact exchange is the inverse of r²SCAN's optical permittivity. Each relaxed cell was searched for lower electronic states, with an open shell's net spin held. A strained one starts from the unstrained structure and magnetic order, so another form may come lower under strain. Dipoles come from the stress less the perfect supercell's, averaged over the defect's own symmetry. Charged formation energies have Kumagai and Oba's correction, with r²SCAN's static permittivity and its slope in the strain. Their dipoles take the band edge's own slope, in place of the program's estimated offset.", "known_error": "Against measurements, and as a share of their mean size, HSE06 missed the volumes of 12 dopants in Si, Ge, GaAs and diamond by 20% on average, the pressure shifts of 16 levels in Si, Ge, GaAs and InP by 19%, and the traceless dipoles of 6 defects in Si and diamond by 26%, with every clear sign right. Most of those levels' shifts are largely the band's own. No other host was checked, and so no oxide or nitride.", "definitions": "Strain and stress are positive in tension. The conventional cell's a lies along x and its b in the plane of x and y, and tensors are listed as xx, yy, zz, yz, xz and xy. The elastic dipole is minus the formation energy's slope in the strain, with the atoms' chemical potentials fixed. The relaxation volume is that energy's slope in the pressure, where 1 Å³ is 6.24 meV/GPa. It's the crystal's change of volume at a fixed number of sites. An atom's listed neighbours are only its nearest, and may leave out bonds that are over about a tenth longer. A charged defect's values depend on where its electrons go, and have the Fermi level tied to the valence band's top unless they name the conduction band. Where a strain splits either edge, dipoles and slopes take its mean, while the series takes the highest valence state and the lowest conduction one. Under biaxial strain the crystal is a film on the named plane with a free face, and under uniaxial stress a bar along the named direction with free sides, both by linear elasticity. The values hold only for the printed form and its copies under the host's symmetry. Any form on an unlike site or along an unlike bond wasn't strained, though it can lie close in energy and have slopes of the other sign.", "notes": ["By the search it can also take the charge -2, +4, +5 and +6, at which it wasn't strained.", "All the methods share a supercell and k-point that needn't have the host's symmetry. Where an unpaired electron has nearly equal orbitals to choose from, that can pick one or turn the dipole.", "At a biaxial strain of -2% in HSE06, the charge 0 may have changed its form, as an atom moved 0.35 Å."], "host_crystal": {"space_group": "P2_1/c", "a_b_c_Å": {"HSE06": [5.15, 5.197, 5.323], "DD-r²SCAN": [5.135, 5.199, 5.305], "r²SCAN": [5.153, 5.225, 5.33]}, "β_in_HSE06_degrees": 99.6, "volume_per_atom_Å3": {"HSE06": 11.71, "DD-r²SCAN": 11.65, "r²SCAN": 11.8}, "bulk_modulus_GPa": {"HSE06": 203, "DD-r²SCAN": 185, "r²SCAN": 176}, "elastic_constants_in_HSE06_GPa": {"C11": 344, "C12": 177, "C13": 107, "C15": 45, "C22": 393, "C23": 170, "C25": -6, "C33": 293, "C35": 1, "C44": 87, "C46": -10, "C55": 92, "C66": 130}, "band_gap_eV": {"HSE06": 5.3, "DD-r²SCAN": 6.02, "r²SCAN": 4.15}, "gap_under_pressure_meV_per_GPa": {"HSE06": -3.6, "DD-r²SCAN": 1.9, "r²SCAN": 0.8}, "dipole_to_add_per_unit_charge_for_the_conduction_band_in_HSE06_eV": [0.1, 3.7, -3.5, 0.0, -2.1, 0.0]}, "states": [{"charge": 3, "net_spin_μB": 1, "structure_in_HSE06": {"point_group_within_0.04_Å": "1", "in_words": "One La has 6 O at 2.21 to 2.42 Å and 1 N at 2.98 Å, and lies 0.27 Å from a site of Zr, which in the perfect crystal has 7 neighbours at a mean 2.15 Å. One N lies between the sites, with 2 O at 1.33 to 1.35 Å. A site of O, which in the perfect crystal has 3 neighbours at a mean 2.08 Å, is empty, with 2 Zr at 2.28 to 2.41 Å and 1 La at 2.29 Å from its middle. The host's other largest moves are O by 0.47 Å, O by 0.41 Å, O by 0.38 Å and Zr by 0.35 Å. The largest moments, in μB, are 0.57 on N, 0.16 on O and 0.14 on O.", "nearest_atoms_Å": ["La 0.56 1.23 0.90", "N -0.38 -1.51 0.20", "O -0.65 -0.80 1.29", "O -0.92 -2.74 0.40", "O 1.41 2.62 2.39", "O -1.46 2.02 0.41", "Zr 1.14 -1.37 -1.84", "O 1.81 2.64 -0.44", "Zr -2.23 1.53 -1.41", "O 2.06 -0.20 -0.29", "O 1.66 -0.14 2.57", "O 0.14 -0.33 -3.35"]}, "Bader_charges_and_volumes_in_HSE06": "La +2.19 e and 17.7 Å³; N +0.19 e and 9.2 Å³; the perfect host's O -1.36 e and 12.7 Å³; the perfect host's Zr +2.73 e and 9.8 Å³", "elastic_dipole_eV": {"HSE06": [26.8, 22.5, 26.8, 0.8, 5.0, -4.8], "DD-r²SCAN": [26.6, 23.6, 24.8, 0.8, 5.2, -4.8], "r²SCAN": [25.8, 23.3, 23.9, 0.8, 4.8, -4.6]}, "relaxation_volume_Å3": {"HSE06": 20.0, "DD-r²SCAN": 20.8, "r²SCAN": 21.3}, "relaxation_volume_with_the_Fermi_level_at_the_conduction_band_Å3": {"HSE06": 18.3, "DD-r²SCAN": 21.7, "r²SCAN": 21.7}, "slopes_of_the_formation_energy": {"meV_per_%_of_biaxial_strain": {"(0 0 1)": {"HSE06": -217, "DD-r²SCAN": -233, "r²SCAN": -233}}, "meV_per_%_of_strain_under_uniaxial_stress": {"[1 0 0]": {"HSE06": -116, "DD-r²SCAN": -126, "r²SCAN": -121}}}}, {"charge": 1, "net_spin_μB": 1, "structure_in_HSE06": {"point_group_within_0.04_Å": "1", "in_words": "One La has 6 O at 2.24 to 2.44 Å and 1 N at 2.92 Å, and lies on a site of Zr, which in the perfect crystal has 7 neighbours at a mean 2.15 Å. One N has 1 O at 1.37 Å and 2 Zr at 2.17 to 2.30 Å, and lies 0.82 Å from a site of O, which in the perfect crystal has 3 neighbours at a mean 2.08 Å. The host's other largest moves are O by 0.73 Å and O by 0.30 Å. The largest moments, in μB, are 0.67 on N and 0.15 on O.", "nearest_atoms_Å": ["La 0.36 0.38 1.37", "N -0.38 -0.41 -1.34", "O -0.21 -0.77 -2.65", "Zr 1.04 -2.06 -1.24", "O -1.54 1.45 0.86", "O -0.81 -1.39 2.07", "O 1.19 1.89 2.87", "Zr -2.28 0.82 -0.95", "O 1.64 1.95 0.06", "O 2.04 -0.94 0.26", "O 1.59 -0.82 3.10"]}, "Bader_charges_and_volumes_in_HSE06": "La +2.19 e and 17.0 Å³; N -0.51 e and 11.9 Å³", "elastic_dipole_eV": {"HSE06": [25.4, 21.5, 17.5, -3.7, 3.8, -1.1], "DD-r²SCAN": [25.8, 22.8, 16.8, -3.9, 4.2, -1.4], "r²SCAN": [24.8, 21.8, 15.9, -3.7, 3.9, -1.3]}, "relaxation_volume_Å3": {"HSE06": 16.2, "DD-r²SCAN": 16.9, "r²SCAN": 17.1}, "relaxation_volume_with_the_Fermi_level_at_the_conduction_band_Å3": {"HSE06": 15.6, "DD-r²SCAN": 17.2, "r²SCAN": 17.2}, "slopes_of_the_formation_energy": {"meV_per_%_of_biaxial_strain": {"(0 0 1)": {"HSE06": -287, "DD-r²SCAN": -301, "r²SCAN": -291}}, "meV_per_%_of_strain_under_uniaxial_stress": {"[1 0 0]": {"HSE06": -125, "DD-r²SCAN": -130, "r²SCAN": -126}}}}, {"charge": 0, "net_spin_μB": 0, "structure_in_HSE06": {"point_group_within_0.1_Å": "1", "in_words": "One La has 6 O at 2.24 to 2.44 Å and 1 N at 2.47 Å, and lies 0.19 Å from a site of Zr, which in the perfect crystal has 7 neighbours at a mean 2.15 Å. One N has 1 O at 1.49 Å, 2 Zr at 2.10 to 2.15 Å and 1 Zr at 2.37 Å, and lies 0.66 Å from a site of O, which in the perfect crystal has 4 neighbours at a mean 2.21 Å. The host's other largest moves are O by 0.52 Å.", "nearest_atoms_Å": ["La -0.61 -0.74 -0.77", "N 0.63 0.74 0.77", "O 1.87 1.17 1.46", "Zr 1.72 1.86 -0.64", "Zr 1.13 -0.65 2.33", "O -2.52 0.30 -1.31", "O -1.86 -2.54 -0.11", "Zr -1.00 2.17 1.75", "O 0.61 0.81 -2.20", "O 1.05 -2.05 -1.93", "O -1.43 -1.57 -2.89", "O 0.54 -2.09 0.91"]}, "Bader_charges_and_volumes_in_HSE06": "La +2.17 e and 16.8 Å³; N -1.04 e and 11.2 Å³", "elastic_dipole_eV": {"HSE06": [17.3, 24.8, 19.3, -3.4, 1.8, 4.3], "DD-r²SCAN": [16.0, 25.4, 16.3, -3.8, 2.6, 4.2], "r²SCAN": [15.4, 24.2, 15.3, -3.5, 2.5, 3.9]}, "relaxation_volume_Å3": {"HSE06": 14.9, "DD-r²SCAN": 13.4, "r²SCAN": 13.5}, "slopes_of_the_formation_energy": {"meV_per_%_of_biaxial_strain": {"(0 0 1)": {"HSE06": -230, "DD-r²SCAN": -239, "r²SCAN": -232}}, "meV_per_%_of_strain_under_uniaxial_stress": {"[1 0 0]": {"HSE06": -39, "DD-r²SCAN": -28, "r²SCAN": -29}}}}], "levels": [{"transition": "(+3/+1)", "above_the_valence_band_eV": {"HSE06": 1.65, "DD-r²SCAN": 1.91, "r²SCAN": 0.82}, "growth_of_its_distance_from_the_valence_band_meV_per_GPa": {"HSE06": -12, "DD-r²SCAN": -12, "r²SCAN": -13}, "growth_of_its_distance_from_the_conduction_band_meV_per_GPa": {"HSE06": 8, "DD-r²SCAN": 14, "r²SCAN": 14}}, {"transition": "(+1/0)", "notes": ["These charges' lowest forms are different centres, on unlike sites, along unlike axes or with their parts exchanged. So this level and its shifts hold only if the defect can move from one to the other."], "above_the_valence_band_eV": {"HSE06": 2.09, "DD-r²SCAN": 2.49, "r²SCAN": 1.32}, "growth_of_its_distance_from_the_valence_band_meV_per_GPa": {"HSE06": -8, "DD-r²SCAN": -22, "r²SCAN": -23}, "growth_of_its_distance_from_the_conduction_band_meV_per_GPa": {"HSE06": 4, "DD-r²SCAN": 24, "r²SCAN": 23}}], "agreement_of_the_methods": "Each of the defect's volumes and slopes has 3 methods. Of the 15 that aren't close to zero, they agree on every sign, and their range is a median 9% of the largest size. They agree on the order of the charges' volumes.", "series_in_HSE06": {"hydrostatic_pressure": {"volume_change_%": [-1.5, 0.0, 1.5], "pressure_GPa": [2.91, 0.0, -3.05], "band_gap_eV": [5.294, 5.296, 5.311], "charge_+3": {"change_in_formation_energy_meV": [367, 0, -393], "the_same_at_the_conduction_band_meV": [361, 0, -349], "mean_distance_from_La_to_its_6_nearest_O_Å": [2.316, 2.326, 2.337], "mean_distance_from_N_to_its_2_nearest_O_Å": [1.34, 1.342, 1.343]}, "charge_+1": {"change_in_formation_energy_meV": [300, 0, -308], "the_same_at_the_conduction_band_meV": [298, 0, -293], "mean_distance_from_La_to_its_6_nearest_O_Å": [2.325, 2.336, 2.348], "mean_distance_from_N_to_its_1_nearest_O_Å": [1.368, 1.369, 1.37]}, "charge_0": {"change_in_formation_energy_meV": [257, 0, -295], "mean_distance_from_La_to_its_6_nearest_O_Å": [2.366, 2.373, 2.385], "mean_distance_from_N_to_its_1_nearest_O_Å": [1.484, 1.485, 1.486]}, "(+3/+1)_above_the_valence_band_eV": [1.619, 1.652, 1.695], "(+1/0)_between_different_centres_above_the_valence_band_eV": [2.046, 2.09, 2.104]}, "biaxial_strain_on_(0 0 1)": {"strain_%": [-2.0, -1.0, 0.0, 1.0, 2.0], "stress_GPa": [-8.19, -4.09, 0.0, 3.97, 7.74], "volume_change_per_unit_strain": 1.05, "band_gap_eV": [5.553, 5.396, 5.296, 5.226, 5.17], "rise_of_the_valence_top_beyond_its_mean_slope_meV": [-42, -12, 0, -10, -36], "charge_+3": {"change_in_formation_energy_meV": [232, 162, 0, -245, -547], "the_same_at_the_conduction_band_meV": [1003, 462, 0, -455, -925], "mean_distance_from_La_to_its_6_nearest_O_Å": [2.31, 2.316, 2.326, 2.337, 2.349], "mean_distance_from_N_to_its_2_nearest_O_Å": [1.338, 1.34, 1.342, 1.343, 1.344]}, "charge_+1": {"change_in_formation_energy_meV": [474, 263, 0, -300, -621], "the_same_at_the_conduction_band_meV": [730, 363, 0, -370, -747], "mean_distance_from_La_to_its_6_nearest_O_Å": [2.323, 2.327, 2.336, 2.347, 2.359], "mean_distance_from_N_to_its_1_nearest_O_Å": [1.367, 1.368, 1.369, 1.369, 1.368]}, "charge_0": {"change_in_formation_energy_meV": [300, 199, 0, -241, -492], "mean_distance_from_La_to_its_6_nearest_O_Å": [2.374, 2.372, 2.373, 2.381, 2.389], "mean_distance_from_N_to_its_1_nearest_O_Å": [1.484, 1.485, 1.485, 1.484, 1.482]}, "(+3/+1)_above_the_valence_band_eV": [1.772, 1.702, 1.652, 1.624, 1.615], "(+1/0)_between_different_centres_above_the_valence_band_eV": [1.917, 2.027, 2.09, 2.15, 2.219]}, "uniaxial_stress_along_[1 0 0]": {"strain_%": [-1.0, 0.0, 1.0], "stress_GPa": [-2.3, 0.0, 2.43], "volume_change_per_unit_strain": 0.47, "band_gap_eV": [5.296, 5.296, 5.285], "charge_+3": {"change_in_formation_energy_meV": [115, 0, -127], "the_same_at_the_conduction_band_meV": [115, 0, -160], "mean_distance_from_La_to_its_6_nearest_O_Å": [2.323, 2.326, 2.33], "mean_distance_from_N_to_its_2_nearest_O_Å": [1.341, 1.342, 1.342]}, "charge_+1": {"change_in_formation_energy_meV": [122, 0, -129], "the_same_at_the_conduction_band_meV": [121, 0, -140], "mean_distance_from_La_to_its_6_nearest_O_Å": [2.332, 2.336, 2.34], "mean_distance_from_N_to_its_1_nearest_O_Å": [1.368, 1.369, 1.369]}, "charge_0": {"change_in_formation_energy_meV": [30, 0, -47], "mean_distance_from_La_to_its_6_nearest_O_Å": [2.372, 2.373, 2.376], "mean_distance_from_N_to_its_1_nearest_O_Å": [1.486, 1.485, 1.482]}, "(+3/+1)_above_the_valence_band_eV": [1.655, 1.652, 1.651], "(+1/0)_between_different_centres_above_the_valence_band_eV": [1.999, 2.09, 2.173]}}, "run_times": ["HSE06 relaxation and search for lower states of the perfect supercell, in the DFT code (144 atoms): 37 s on one H200.", "HSE06 relaxation and search for lower states, in the DFT code, 3 runs (144 atoms): 34 to 36 s each on one H100.", "HSE06 relaxations and searches for lower states under strain of the perfect supercell, in the DFT code, 2 runs (144 atoms): 54 to 107 s each on one H100.", "HSE06 relaxations and searches for lower states under strain of the perfect supercell, in the DFT code (144 atoms): 51 s on one H200.", "HSE06 relaxations and searches for lower states under strain, in the DFT code, 3 runs (144 atoms): 213 to 227 s each on one H100.", "DD-r²SCAN relaxation and search for lower states of the perfect supercell, in the DFT code (144 atoms): 49 s on one H200.", "DD-r²SCAN relaxation and search for lower states, in the DFT code, 3 runs (144 atoms): 42 to 56 s each on one H100.", "r²SCAN relaxation and search for lower states of the perfect supercell, in the DFT code (144 atoms): 147 s on 8 vCPUs (AMD EPYC).", "r²SCAN relaxation and search for lower states, in the DFT code, 3 runs (144 atoms): 296 to 406 s each on 8 vCPUs (AMD EPYC 9755)."]}